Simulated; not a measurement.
{"material": "Fm-3m CaF₂(111) on Fd-3m Ge(111)", "family": "junctions of semiconductors and insulators", "design": {"substrate": "Ge", "film": "CaF2", "fit": 1}, "method": "One abrupt interface between two stoichiometric slabs in vacuum, at 0 K, with the film strained to the substrate. Indices are on the axes of each space group's standard setting. Each crystal was relaxed beforehand in r²SCAN+rVV10 in VASP. The learned potential PET-MAD ranked its faces and endings, and with D3 chose the arrangement, and but for magnetic metals and some other magnets set the film's thinning and inner displacements and each slab's far face, which DFT holds as they are. r²SCAN+rVV10 in our DFT code (PAW, 480 eV, dipole correction) relaxed up to 6 Å on each side of the interface, and the same atoms of each slab alone, for up to three pairs of endings. The values are those of the pair with the highest work of separation less the cost of its two cuts, which is the potential's less what the bare slabs gain in DFT. A bare slab of diamond, Si, Ge or SiC is then run again, as a single point, from parallel spins on its atoms that lack a fourth neighbour. If that lowers it by over 0.02 J/m², the joined cell is run from the same start. A cell that spin lowers by over 0.005 J/m², and leaves with a force of over 0.3 eV/Å, is relaxed again with it, and each cell's lowest state counts. That is done for the first pair of endings, and for any other that trails it by less than the first's bare slabs gain plus 0.15 J/m², and their ranking then counts each joined cell's gain too. Band edges are those of the unstrained bulk crystals in HSE06, plus any spin–orbit shift, lined up by the atoms' potentials in each slab's middle, and followed to the interface along any field there. The spin–orbit shifts of Ge are from r²SCAN in VASP.", "check_against_measurements": {"summary": "The valence offsets were compared with published measurements on 103 pairs, whatever face was measured, and the conduction offsets on 40, many of them derived from measured gaps. They were 0.91 and 0.93 eV off (root mean square). Half of the valence offsets were within 0.38 eV, but 19 missed by over 1 eV, and the worst by 3.9 eV. Sorted afterwards, those with a face that is said to be made neutral by a partly filled plane, or with a warning of a field, did no better than predicting no change, and those with a gap of over 6 eV were about 1.2 eV off. The work and the dipole are unchecked. About a fifth of the library was added after this comparison: most of its magnets, ordered alloys and semimetals, every crystal of over 24 atoms, and those with Pr, Nd or a noble gas.", "properties": {"valence offset": {"bar": "missed, with a mean error in a change of 0.92 eV, against a bar of 0.35 and 1.76 for predicting no change", "least_change_taken_as_resolved": "0.95 eV"}, "conduction offset": {"bar": "missed, with a mean error in a change of 0.70 eV, against a bar of 0.35 and 1.42 for predicting no change", "least_change_taken_as_resolved": "0.95 eV"}}}, "known_limit": "Our DFT code often warns that a k-mesh, which is shifted off Γ, lacks the crystal's symmetry. For 107 bulk crystals with that warning, the HSE06 gaps were within 0.1 eV of VASP's. Its effect on the slabs is untested.", "warnings": ["Nothing tests how far the two crystals would react in time, or whether this interface could be grown. Other faces, endings or oxygen contents can give very different values."], "caution": "Some of these results are doubtful; see the notes after them.", "substrate": {"formula": "Ge", "space_group": "Fd-3m", "lattice_lengths_A": [5.658, 5.658, 5.658], "face": "(111)", "cells_in_the_ending": 1, "outer_planes_before_relaxing": "Ge, Ge at 0.8 Å", "hse06_gap_eV": 0.67, "r2scan_rvv10_gap_without_spin_orbit_coupling_eV": 0.44, "spin_orbit_coupling_included": true, "bare_ionisation_energy_eV": 4.6, "bare_electron_affinity_eV": 3.93}, "film": {"formula": "CaF2", "space_group": "Fm-3m", "lattice_lengths_A": [5.427, 5.427, 5.427], "face": "(111)", "cells_in_the_ending": 1, "outer_planes_before_relaxing": "F, Ca at 0.8 Å, F at 1.6 Å", "on_the_relaxed_bare_face": "each element's outermost atom lies at a depth of 0.0 Å for F and 0.7 Å for Ca", "note": "The lattice lengths are the unstrained crystal's, and the bare levels the strained film's.", "hse06_gap_eV": 9.49, "r2scan_rvv10_gap_without_spin_orbit_coupling_eV": 7.94, "spin_orbit_coupling_included": false, "bare_ionisation_energy_eV": 9.42, "bare_electron_affinity_eV": -0.07}, "fit": "1 cell of CaF₂(111) on 1 of Ge(111), with [01-1] along [10-1], in 13.9 Å² and 33 atoms; the film is strained by +4.3% and +4.3% in the plane and −3.9% along its normal", "values": {"valence_offset_eV": -5.02, "conduction_offset_eV": 3.8, "work_of_separation_J_per_m2": 0.34, "shortest_distance_across_A": 3.33, "interface_dipole_eV": -0.2, "alignment": "straddling (type I), with the lower conduction edge in Ge and the higher valence edge in Ge"}, "standard_errors": {}, "definitions": {"valence_offset_eV": "The film's valence edge less the substrate's.", "conduction_offset_eV": "The film's conduction edge less the substrate's.", "work_of_separation_J_per_m2": "The energy to part the interface into two relaxed slabs, with the film still strained.", "shortest_distance_across_A": "The shortest distance between an atom of the substrate and one of the film.", "interface_dipole_eV": "How far joining raises the film's levels against the substrate's, from where a common vacuum level puts them."}, "search": ["the learned potential PET-MAD, with D3's dispersion, relaxed 32 placings, and has a work of separation of 0.40 J/m² for this one", "Ge ends, before relaxing and in one cell of its face, in Ge, Ge at 0.8 Å", "CaF₂ ends, before relaxing and in one cell of its face, in F, Ca at 0.8 Å, F at 1.6 Å", "the far face of Ge, away from the interface, is capped with hydrogen, which the count of atoms includes"], "other_endings": [], "bonding": "shortest distance across 3.33 Å (F–Ge, the film's atom first); contacts within 1.17 times their covalent radii and 0.7 Å of both atoms' shortest: none", "structure": {"cell_A": [[4.001, 0.0, 0.0], [-2.0, 3.465, 0.0], [0.0, 0.0, 56.0]], "symbols": "Ge Ge Ge Ge Ge Ge Ge Ge Ge Ge Ge Ge Ge Ge H F Ca F F Ca F F Ca F F Ca F F Ca F F Ca F", "substrate_atoms": 15, "positions_from_the_learned_potential_A": [[2.01, 1.16, 9.09], [0.01, 2.31, 9.87], [0.01, 2.31, 12.31], [0.01, 0.0, 13.14], [0.0, 0.0, 15.59], [2.0, 1.15, 16.4], [2.0, 1.15, 18.85], [0.0, 2.31, 19.67], [0.0, 2.31, 22.12], [0.0, 0.0, 22.94], [0.01, 0.0, 25.39], [2.01, 1.16, 26.22], [2.02, 1.18, 28.7], [0.02, 2.34, 29.53], [2.01, 1.16, 7.55], [2.07, 1.19, 48.45], [0.07, 0.03, 47.72], [0.07, 2.34, 46.99], [0.07, 0.03, 45.44], [0.07, 2.33, 44.72], [2.07, 1.18, 44.0], [0.07, 2.34, 42.41], [2.07, 1.18, 41.7], [0.07, 0.03, 40.99], [2.07, 1.18, 39.4], [0.07, 0.03, 38.69], [0.07, 2.34, 37.98], [0.06, 0.02, 36.37], [0.06, 2.33, 35.68], [2.06, 1.18, 34.94], [0.06, 2.34, 33.38], [2.05, 1.18, 32.68], [0.06, 0.03, 31.92]], "relaxed_positions_A": [[2.01, 1.16, 9.09], [0.01, 2.31, 9.87], [0.01, 2.31, 12.31], [0.01, 0.0, 13.14], [0.0, 0.0, 15.59], [2.0, 1.15, 16.4], [2.0, 1.15, 18.85], [0.0, 2.31, 19.67], [0.0, 2.31, 22.12], [0.0, 0.0, 22.94], [0.01, -0.0, 25.4], [2.01, 1.15, 26.21], [2.01, 1.17, 28.69], [0.01, 2.33, 29.45], [2.01, 1.16, 7.55], [2.05, 1.19, 48.35], [0.05, 0.03, 47.62], [0.05, 2.34, 46.89], [0.05, 0.03, 45.33], [0.05, 2.33, 44.61], [2.05, 1.18, 43.9], [0.05, 2.34, 42.31], [2.05, 1.18, 41.59], [0.05, 0.03, 40.88], [2.05, 1.18, 39.3], [0.05, 0.02, 38.58], [0.05, 2.34, 37.87], [0.05, 0.03, 36.29], [0.05, 2.34, 35.57], [2.05, 1.18, 34.85], [0.04, 2.34, 33.29], [2.05, 1.18, 32.58], [0.04, 0.03, 31.88]], "largest_force_eV_per_A": 0.141}, "spins_of_the_dangling_bonds": ["from a start with parallel spins, and in our DFT code's spheres, the one atom with a dangling bond on Ge's joining face keeps 0.21 µB when it's bare, and 0.20 µB in the joined cell", "spin on the dangling bonds of its joining face lowers Ge's bare slab by 0.11 J/m²", "starting the dangling bonds with spin lowers the joined cell by 0.09 J/m²"], "notes_on_the_results": {"warnings": ["Alone, the slab of Ge has states deep in its gap, as a face that isn't fully reconstructed does. Its bare levels, the dipole and the work may therefore be far from a real surface's, and so may the line-up where the crystals hardly bond.", "In the slab of CaF₂, the elements' potentials have shifted from the bulk's by amounts that differ by 0.26 eV, and their mean places its edges.", "The joined cell has next to no gap in r²SCAN, so the offsets depend on how the states there are filled.", "The dangling bonds' spins were started only in the collinear ways that the method names, on structures that were found without them. r²SCAN often favours magnetism too much, and the real face may have none."]}, "run_times": ["structure search with the learned potential PET-MAD and D3 (33 atoms): 94 s on 16 vCPUs (AMD EPYC).", "r²SCAN+rVV10 potentials and edges of a bulk crystal in our DFT code, 2 runs (2 to 3 atoms): 3 to 9 s each on 16 vCPUs (AMD EPYC, Intel Xeon).", "HSE06 band edges of a bulk crystal in our DFT code, 2 runs (2 to 3 atoms): 4 to 5 s each on 16 vCPUs (AMD EPYC, Intel Xeon).", "r²SCAN+rVV10 relaxation of a slab in our DFT code, 3 runs (15 to 33 atoms): 17 to 606 s each on 16 vCPUs (AMD EPYC, Intel Xeon).", "r²SCAN+rVV10 single point of a slab in our DFT code, 3 runs (15 to 33 atoms): 11 to 31 s each on 16 vCPUs (AMD EPYC).", "r²SCAN+rVV10 single point of a slab, from further starts of its spins, in our DFT code, 2 runs (15 to 33 atoms): 24 to 100 s each on 16 vCPUs (Intel Xeon).", "HSE06 band edges of Ge, at listed points and over the zone, in our DFT code (2 atoms): 8 s on 16 vCPUs (AMD EPYC).", "HSE06 band edges of CaF₂, at listed points and over the zone, in our DFT code (3 atoms): 7 s on 16 vCPUs (AMD EPYC)."]}